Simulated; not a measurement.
{"series": "Ordered monolayers: R = octyl; bare RuO₂(110); 5.10 molecules per nm²", "what_changes": "the head", "about": "These values are gathered from the members' own records, and the series may have further members that aren't given here. A pair of members is compared in the methods that have both. The methods disagree on it if two put it in opposite orders, each by more than any stated margin, and it's otherwise too close to tell if one is within that margin. Signs are counted likewise. A percentage is null where the mean size is within the margin. Agreement between methods doesn't show that they're right.", "quantities": [{"quantity": "the energy of the equation, per molecule, in eV", "methods_and_checks": ["Plane-wave PAW DFT in VASP 6.6.1, at 0 K with no vibrations. rev-vdW-DF2 relaxed the structures, and r²SCAN+rVV10, optB88-vdW and BEEF-vdW are single points on those. These calculations missed our marks against measured monolayers, as their changes of work function are off by 69 to 87%, mostly too negative, and their energies are unchecked. A second, harder search of 55 random layers found a packing over 0.1 eV lower for 3 of them, by up to 0.3 eV (16%). It moved their changes of work function, which depend strongly on the packing, by about 0.14 eV (12%) on average, and by up to 1.6 eV."], "members": [{"member": "R–COOH → RCOO* + H*", "note": "Not every molecule has a bond to the face, going by distances. Protons moved as it relaxed. In each cell the molecules have given 1 to the face, where by the equation they give 2. The values are of the relaxed structure. A run with spin in rev-vdW-DF2, on the relaxations' k-points, kept 0.9 μB a cell, which the values leave out.", "rev-vdW-DF2": -2.4, "r²SCAN+rVV10": -2.52, "optB88-vdW": -2.78, "BEEF-vdW": -1.93}, {"member": "R–NH₂ → RNH₂*", "note": "A run with spin in rev-vdW-DF2, on the relaxations' k-points, kept 1.2 μB a cell, which the values leave out.", "rev-vdW-DF2": -1.96, "r²SCAN+rVV10": -2.1, "optB88-vdW": -2.28, "BEEF-vdW": -1.35}, {"member": "R–OH → RO* + H*", "note": "Protons moved as it relaxed. In each cell the molecules have given 1 to the face, where by the equation they give 2. The values are of the relaxed structure. A run with spin in rev-vdW-DF2, on the relaxations' k-points, kept 1.2 μB a cell, which the values leave out.", "rev-vdW-DF2": -2.01, "r²SCAN+rVV10": -2.13, "optB88-vdW": -2.33, "BEEF-vdW": -1.44}, {"member": "R–PO(OH)₂ → RPO₃H* + H*", "note": "Not every molecule has a bond to the face, going by distances. Protons moved as it relaxed. In each cell the molecules have given 1 to the face, where by the equation they give 2. The values are of the relaxed structure. A run with spin in rev-vdW-DF2, on the relaxations' k-points, kept 1.0 μB a cell, which the values leave out.", "rev-vdW-DF2": -3.0, "r²SCAN+rVV10": -3.22, "optB88-vdW": -3.42, "BEEF-vdW": -2.3}, {"member": "R–SH → RS* + H*", "note": "Another packing fell 0.05 eV a molecule lower in rev-vdW-DF2, as a new S–S bond formed, so this layer may not last. A run with spin in rev-vdW-DF2, on the relaxations' k-points, kept 1.1 μB a cell, which the values leave out.", "rev-vdW-DF2": -2.39, "r²SCAN+rVV10": -2.56, "optB88-vdW": -2.67, "BEEF-vdW": -1.89}, {"member": "R–SO₃H → RSO₃* + H*", "note": "Not every molecule has a bond to the face, going by distances. Protons moved as it relaxed. In each cell the molecules have given 1 to the face, where by the equation they give 2. The values are of the relaxed structure. A run with spin in rev-vdW-DF2, on the relaxations' k-points, kept 1.0 μB a cell, which the values leave out.", "rev-vdW-DF2": -2.52, "r²SCAN+rVV10": -2.76, "optB88-vdW": -2.95, "BEEF-vdW": -1.97}], "agreement": {"margin": 0.1, "all methods": {"on_each_member's_sign": {"agree": 6, "disagree": 0}, "on_each_pair's_order": {"agree": 11, "disagree": 0, "too_close_to_tell": 4}}, "r²SCAN+rVV10 against rev-vdW-DF2": {"on_each_member's_sign": {"agree": 6, "disagree": 0}, "on_each_pair's_order": {"agree": 13, "disagree": 0, "too_close_to_tell": 2}, "mean_difference": -0.168, "mean_absolute_difference_as_percent_of_the_mean_size": 7.1, "mean_absolute_difference_in_changes_between_members_as_percent_of_their_mean_size": 13.8}, "optB88-vdW against rev-vdW-DF2": {"on_each_member's_sign": {"agree": 6, "disagree": 0}, "on_each_pair's_order": {"agree": 13, "disagree": 0, "too_close_to_tell": 2}, "mean_difference": -0.358, "mean_absolute_difference_as_percent_of_the_mean_size": 15.1, "mean_absolute_difference_in_changes_between_members_as_percent_of_their_mean_size": 16.5}, "BEEF-vdW against rev-vdW-DF2": {"on_each_member's_sign": {"agree": 6, "disagree": 0}, "on_each_pair's_order": {"agree": 11, "disagree": 0, "too_close_to_tell": 4}, "mean_difference": 0.567, "mean_absolute_difference_as_percent_of_the_mean_size": 23.8, "mean_absolute_difference_in_changes_between_members_as_percent_of_their_mean_size": 22.3}}}, {"quantity": "the change of work function, in eV", "methods_and_checks": ["Plane-wave PAW DFT in VASP 6.6.1, at 0 K with no vibrations. rev-vdW-DF2 relaxed the structures, and r²SCAN+rVV10, optB88-vdW and BEEF-vdW are single points on those. These calculations missed our marks against measured monolayers, as their changes of work function are off by 69 to 87%, mostly too negative, and their energies are unchecked. A second, harder search of 55 random layers found a packing over 0.1 eV lower for 3 of them, by up to 0.3 eV (16%). It moved their changes of work function, which depend strongly on the packing, by about 0.14 eV (12%) on average, and by up to 1.6 eV."], "members": [{"member": "R–COOH → RCOO* + H*", "note": "Not every molecule has a bond to the face, going by distances. Protons moved as it relaxed. In each cell the molecules have given 1 to the face, where by the equation they give 2. The values are of the relaxed structure. A run with spin in rev-vdW-DF2, on the relaxations' k-points, kept 0.9 μB a cell, which the values leave out.", "rev-vdW-DF2": -1.3, "r²SCAN+rVV10": -1.2, "optB88-vdW": -1.27, "BEEF-vdW": -1.19}, {"member": "R–NH₂ → RNH₂*", "note": "A run with spin in rev-vdW-DF2, on the relaxations' k-points, kept 1.2 μB a cell, which the values leave out.", "rev-vdW-DF2": -2.83, "r²SCAN+rVV10": -2.76, "optB88-vdW": -2.81, "BEEF-vdW": -2.76}, {"member": "R–OH → RO* + H*", "note": "Protons moved as it relaxed. In each cell the molecules have given 1 to the face, where by the equation they give 2. The values are of the relaxed structure. A run with spin in rev-vdW-DF2, on the relaxations' k-points, kept 1.2 μB a cell, which the values leave out.", "rev-vdW-DF2": -1.41, "r²SCAN+rVV10": -1.29, "optB88-vdW": -1.37, "BEEF-vdW": -1.29}, {"member": "R–PO(OH)₂ → RPO₃H* + H*", "note": "Not every molecule has a bond to the face, going by distances. Protons moved as it relaxed. In each cell the molecules have given 1 to the face, where by the equation they give 2. The values are of the relaxed structure. A run with spin in rev-vdW-DF2, on the relaxations' k-points, kept 1.0 μB a cell, which the values leave out.", "rev-vdW-DF2": -0.71, "r²SCAN+rVV10": -0.56, "optB88-vdW": -0.68, "BEEF-vdW": -0.6}, {"member": "R–SH → RS* + H*", "note": "Another packing fell 0.05 eV a molecule lower in rev-vdW-DF2, as a new S–S bond formed, so this layer may not last. A run with spin in rev-vdW-DF2, on the relaxations' k-points, kept 1.1 μB a cell, which the values leave out.", "rev-vdW-DF2": -2.16, "r²SCAN+rVV10": -2.15, "optB88-vdW": -2.13, "BEEF-vdW": -2.07}, {"member": "R–SO₃H → RSO₃* + H*", "note": "Not every molecule has a bond to the face, going by distances. Protons moved as it relaxed. In each cell the molecules have given 1 to the face, where by the equation they give 2. The values are of the relaxed structure. A run with spin in rev-vdW-DF2, on the relaxations' k-points, kept 1.0 μB a cell, which the values leave out.", "rev-vdW-DF2": -0.84, "r²SCAN+rVV10": -0.7, "optB88-vdW": -0.82, "BEEF-vdW": -0.73}], "agreement": {"margin": 0.3, "all methods": {"on_each_member's_sign": {"agree": 6, "disagree": 0}, "on_each_pair's_order": {"agree": 13, "disagree": 0, "too_close_to_tell": 2}}, "r²SCAN+rVV10 against rev-vdW-DF2": {"on_each_member's_sign": {"agree": 6, "disagree": 0}, "on_each_pair's_order": {"agree": 13, "disagree": 0, "too_close_to_tell": 2}, "mean_difference": 0.0983, "mean_absolute_difference_as_percent_of_the_mean_size": 6.4, "mean_absolute_difference_in_changes_between_members_as_percent_of_their_mean_size": 6.3}, "optB88-vdW against rev-vdW-DF2": {"on_each_member's_sign": {"agree": 6, "disagree": 0}, "on_each_pair's_order": {"agree": 13, "disagree": 0, "too_close_to_tell": 2}, "mean_difference": 0.0283, "mean_absolute_difference_as_percent_of_the_mean_size": 1.8, "mean_absolute_difference_in_changes_between_members_as_percent_of_their_mean_size": 0.9}, "BEEF-vdW against rev-vdW-DF2": {"on_each_member's_sign": {"agree": 6, "disagree": 0}, "on_each_pair's_order": {"agree": 13, "disagree": 0, "too_close_to_tell": 2}, "mean_difference": 0.102, "mean_absolute_difference_as_percent_of_the_mean_size": 6.6, "mean_absolute_difference_in_changes_between_members_as_percent_of_their_mean_size": 2.1}}}]}